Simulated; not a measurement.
{"series": "Covers on the 3.08 nm (111) film of Rh (fcc)", "what_changes": "the element on its upper face, at 8.0 atoms per nm²", "about": "These values are gathered from the members' own records, and the series may have further members that aren't given here. A pair of members is compared in the methods that have both. The methods disagree on it if two put it in opposite orders, each by more than any stated margin, and it's otherwise too close to tell if one is within that margin. Signs are counted likewise. A percentage is null where the mean size is within the margin. Agreement between methods doesn't show that they're right.", "quantities": [{"quantity": "the change in the ballistic conductance along [10-1], in % of the bare film's", "methods_and_checks": ["Plane-wave DFT in VASP, for perfect, free-standing cuts through the crystal, relaxed in r²SCAN, and scaled to each other method's lattice. The cover has one atom in every 2 repeats of the bare film, or 8.0 per nm². It's perfectly ordered, so it changes the bands but scatters nothing. Its atoms lie 2.7 Å apart, in rows that are 4.7 Å apart and run at 60° to [10-1] and 30° to [1-21]. Sizes are nominal. The ballistic conductance counts the open channels at 300 K, and isn't a resistivity. It hasn't been checked against measurements."], "members": [{"member": "F", "note": "Of the bare film. It has moments in r²SCAN, unlike the bulk in these runs. r²SCAN tends to overestimate a metal's moments, so they may be too large or spurious. Of the bare film. The methods differ by over half on the largest moment, which is part of their spread.", "r²SCAN": -14.0, "PBEsol": -14.0, "RPBE": -14.0}, {"member": "H", "note": "It has moments in r²SCAN, unlike the bulk in these runs. r²SCAN tends to overestimate a metal's moments, so they may be too large or spurious. The methods differ by over half on the largest moment, which is part of their spread.", "r²SCAN": -9.0, "PBEsol": -9.0, "RPBE": -8.0}, {"member": "O", "note": "Of the bare film. It has moments in r²SCAN, unlike the bulk in these runs. r²SCAN tends to overestimate a metal's moments, so they may be too large or spurious. Of the bare film. The methods differ by over half on the largest moment, which is part of their spread.", "r²SCAN": -16.0, "PBEsol": -17.0, "RPBE": -16.0}], "agreement": {"margin": 3.0, "all methods": {"on_each_member's_sign": {"agree": 3, "disagree": 0}, "on_each_pair's_order": {"agree": 2, "disagree": 0, "too_close_to_tell": 1}}, "PBEsol against r²SCAN": {"on_each_member's_sign": {"agree": 3, "disagree": 0}, "on_each_pair's_order": {"agree": 2, "disagree": 0, "too_close_to_tell": 1}, "mean_difference": -0.333, "mean_absolute_difference_as_percent_of_the_mean_size": 2.6, "mean_absolute_difference_in_changes_between_members_as_percent_of_their_mean_size": 14.3}, "RPBE against r²SCAN": {"on_each_member's_sign": {"agree": 3, "disagree": 0}, "on_each_pair's_order": {"agree": 2, "disagree": 0, "too_close_to_tell": 1}, "mean_difference": 0.333, "mean_absolute_difference_as_percent_of_the_mean_size": 2.6, "mean_absolute_difference_in_changes_between_members_as_percent_of_their_mean_size": 14.3}}}, {"quantity": "the change in the ballistic conductance along [1-21], in % of the bare film's", "methods_and_checks": ["Plane-wave DFT in VASP, for perfect, free-standing cuts through the crystal, relaxed in r²SCAN, and scaled to each other method's lattice. The cover has one atom in every 2 repeats of the bare film, or 8.0 per nm². It's perfectly ordered, so it changes the bands but scatters nothing. Its atoms lie 2.7 Å apart, in rows that are 4.7 Å apart and run at 60° to [10-1] and 30° to [1-21]. Sizes are nominal. The ballistic conductance counts the open channels at 300 K, and isn't a resistivity. It hasn't been checked against measurements."], "members": [{"member": "F", "note": "Of the bare film. It has moments in r²SCAN, unlike the bulk in these runs. r²SCAN tends to overestimate a metal's moments, so they may be too large or spurious. Of the bare film. The methods differ by over half on the largest moment, which is part of their spread.", "r²SCAN": -10.0, "PBEsol": -9.0, "RPBE": -9.0}, {"member": "H", "note": "It has moments in r²SCAN, unlike the bulk in these runs. r²SCAN tends to overestimate a metal's moments, so they may be too large or spurious. The methods differ by over half on the largest moment, which is part of their spread.", "r²SCAN": -5.0, "PBEsol": -4.0, "RPBE": -5.0}, {"member": "O", "note": "Of the bare film. It has moments in r²SCAN, unlike the bulk in these runs. r²SCAN tends to overestimate a metal's moments, so they may be too large or spurious. Of the bare film. The methods differ by over half on the largest moment, which is part of their spread.", "r²SCAN": -13.0, "PBEsol": -13.0, "RPBE": -13.0}], "agreement": {"margin": 3.0, "all methods": {"on_each_member's_sign": {"agree": 3, "disagree": 0}, "on_each_pair's_order": {"agree": 2, "disagree": 0, "too_close_to_tell": 1}}, "PBEsol against r²SCAN": {"on_each_member's_sign": {"agree": 3, "disagree": 0}, "on_each_pair's_order": {"agree": 2, "disagree": 0, "too_close_to_tell": 1}, "mean_difference": 0.667, "mean_absolute_difference_as_percent_of_the_mean_size": 7.1, "mean_absolute_difference_in_changes_between_members_as_percent_of_their_mean_size": 12.5}, "RPBE against r²SCAN": {"on_each_member's_sign": {"agree": 3, "disagree": 0}, "on_each_pair's_order": {"agree": 2, "disagree": 0, "too_close_to_tell": 1}, "mean_difference": 0.333, "mean_absolute_difference_as_percent_of_the_mean_size": 3.6, "mean_absolute_difference_in_changes_between_members_as_percent_of_their_mean_size": 12.5}}}]}